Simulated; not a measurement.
{"formula": "Sc8PtCu2", "space_group": "C2/m", "property": "Bader charges", "method": {"name": "r²SCAN, with Bader's analysis of the density", "program": "our DFT code", "known_error": "In our tests on over 100 crystals, our DFT code's and VASP's mean charges of an element differed by 0.01 e in the median, and by about 0.3 e at most, in perchlorates, where our DFT code's match a calculation with all the electrons."}, "notes": ["Sites are numbered by element in the order of the structure's list, and are given only where an element's atoms differ by 0.05 e or more.", "A Bader charge is not an oxidation state: in a salt it's usually smaller, and in an alloy it also counts how the atoms share the space.", "Our own script averages the atoms' charges, and gives any maximum of the density on a bond between two like atoms of a non-metal or metalloid to those atoms.", "Electrons between the atoms, as in an electride, count as an atom's unless the density has a maximum there.", "The values leave out spin–orbit coupling.", "The remaining notes are on the crystal's structure and ground state.", "r²SCAN can give a metal moments that are too large, or that the real one lacks, and can choose the wrong order."], "caution": "The crystal's structure or ground state is in some doubt; see the notes after the results.", "values": {"mean_charges_e": {"Sc": 1.2, "Pt": -3.65, "Cu": -3.0}, "charges_of_unlike_sites_e": {"Sc1": 1.01, "Sc2": 1.33, "Sc3": 1.19, "Sc4": 1.29}, "mean_basin_volumes_Å3": {"Sc": 14.5, "Pt": 41.7, "Cu": 33.9}}, "structure": {"cell": {"a": 15.925, "b": 4.735, "c": 6.305, "beta": 108.71}, "sites": [["Sc", "4i", 0.0932, 0, 0.4512], ["Sc", "4i", 0.1705, 0, 0.9766], ["Sc", "4i", 0.3036, 0, 0.6864], ["Sc", "4i", 0.4694, 0, 0.2177], ["Pt", "2a", 0, 0, 0], ["Cu", "4i", 0.3186, 0, 0.2934]], "relaxed_in": "r²SCAN", "starting_structure": "a guess, made by putting other elements into a known structure and scaling its cell"}, "ground_state": {"method": "r²SCAN", "program": "our DFT code", "energy_above_hull_meV_per_atom": 16, "magnetic_order": "antiferromagnetic", "kind_of_order_is_decided_in_this_method": false}, "notes_on_the_results": {"notes": ["The remaining notes are on the crystal's structure and ground state.", "The magnetic order is undecided, since the lowest states are too close to rank with confidence."]}, "run_times": {"this_property": ["Our DFT code, r²SCAN single point with Bader charges (22 atoms, 216 k-points, spin-polarised): 1.8 min on 16 vCPUs (AMD EPYC)."]}}